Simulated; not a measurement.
{"property": "segregation of a dopant, solute or vacancy to a planar fault", "host": "RhAl", "host_structure": "B2", "fault": "antiphase boundary on (1 1 0), with a shift of 1/2[1 -1 1]", "guest": "a vacancy of Rh", "series": ["Guests on sites of Rh at the antiphase boundary on (1 1 0), with a shift of 1/2[1 -1 1] in B2 RhAl"], "definition": "A segregation energy is that of the cell with the guest at a site, less that with it at the reference, 11.6 Å from the fault's middle. A negative one means that the fault binds the guest. As the clean fault relaxed, its two sides moved 0.8 Å sideways from the ideal structure's.", "method": "r²SCAN, with plane waves and PAW, in a fixed periodic cell of 132 sites, in which the faults lie 23 Å apart and the guest 8.4 Å from its images. The learned potential PET-MAD, which knows no charge, relaxed 15 starts, with the guest or its neighbours pushed off each site. r²SCAN relaxed every atom, from each ideal site, keeping each start's symmetry. The plane waves faded out smoothly about a cutoff of 450 eV, with Gaussian smearing of 0.2 eV, and energies are taken to zero width. It was relaxed on 3×3×1 k-points, and its energy is on 9×8×2. The DFT code's search for lower electronic states ran on each final structure, on the coarser mesh, and included magnetic ones. PBEsol and RPBE repeated the main sites as single points on r²SCAN's structures, at 360 and 360 eV. The structures were scaled by 0.998 for PBEsol and 1.014 for RPBE, which brings the pure host to that functional's own volume. There is no spin–orbit coupling, and no vibration or temperature. Neighbours are listed out to 3.15 Å, or to 1.22 times the nearest one's distance if that is more.", "known_errors": "These segregation energies haven't been checked against measurements. Wider or longer cells, or denser k-meshes, moved the energies of ten substitutional solutes in nonmagnetic elemental metals by 0.005 eV (5%) on average, and at most by 0.02. Larger cells weren't tried in compounds. A search with three times the starts and no symmetry changed one of 13 cases drawn at random, none of them an interstitial, by over 0.01 eV. That was Ni in TiN, by 0.06, which can leave its site in several directions. A metal's expansion is an estimate, corrected by the finer mesh's stress and a guessed stiffness, and can differ by 0.05 Å from its relaxed structure's.", "doubts": ["Some of these results are doubtful; see the notes after them."], "segregation_energy_on_the_site_nearest_the_fault's_middle_eV": {"r2SCAN": 0.081, "PBEsol": 0.104, "RPBE": 0.106}, "agreement": "The methods agree on the sign. They span 0.025, or 26% of their mean size.", "sites": [{"height_ang": 1.15, "segregation_energy_eV": {"r2SCAN": 0.081, "PBEsol": 0.104, "RPBE": 0.106}, "r2SCAN": {"without_the_guest": {"neighbours_ang": "2 Al at 2.518, 1 Al at 2.560, 2 Al at 2.568, 2 Al at 2.594, 1 Rh at 2.924, 2 Rh at 2.979, 2 Rh at 2.995, 1 Rh at 3.028", "bader_charge_e": -2.16}, "neighbours_ang": "2 Al at 2.433, 2 Al at 2.569, 2 Al at 2.587, 1 Al at 2.624, 1 Rh at 2.899, 3 Rh at 2.972, 1 Rh at 2.975, 1 Rh at 2.998", "segregation_on_the_coarser_mesh_eV": 0.068}}, {"height_ang": 3.26, "segregation_energy_eV": {"r2SCAN": 0.419, "PBEsol": 0.399, "RPBE": 0.369}, "r2SCAN": {"without_the_guest": {"neighbours_ang": "2 Al at 2.539, 4 Al at 2.580, 2 Al at 2.648, 1 Rh at 2.924, 1 Rh at 2.955, 1 Rh at 2.972, 2 Rh at 2.979, 1 Rh at 3.028", "bader_charge_e": -2.08}, "neighbours_ang": "2 Al at 2.458, 2 Al at 2.521, 2 Al at 2.539, 2 Al at 2.612, 2 Rh at 2.959, 2 Rh at 2.971, 1 Rh at 2.978, 1 Rh at 3.038", "segregation_on_the_coarser_mesh_eV": 0.377}}, {"height_ang": 5.34, "segregation_energy_eV": {"r2SCAN": 0.393}, "r2SCAN": {"without_the_guest": {"neighbours_ang": "2 Al at 2.559, 4 Al at 2.580, 2 Al at 2.621, 1 Rh at 2.955, 2 Rh at 2.971, 3 Rh at 2.978", "bader_charge_e": -2.09}, "neighbours_ang": "2 Al at 2.463, 2 Al at 2.498, 2 Al at 2.508, 2 Al at 2.548, 2 Rh at 2.978, 2 Rh at 2.995, 2 Rh at 3.002", "segregation_on_the_coarser_mesh_eV": 0.374}}, {"height_ang": 9.54, "segregation_energy_eV": {"r2SCAN": 0.048}, "r2SCAN": {"without_the_guest": {"neighbours_ang": "6 Al at 2.579, 2 Al at 2.587, 3 Rh at 2.974, 3 Rh at 2.979", "bader_charge_e": -2.13}, "neighbours_ang": "2 Al at 2.464, 2 Al at 2.475, 4 Al at 2.484, 2 Rh at 2.986, 3 Rh at 3.013, 1 Rh at 3.017", "segregation_on_the_coarser_mesh_eV": 0.054}}, {"height_ang": 11.64, "role": "the reference", "stands_at_eV": 0.0, "r2SCAN": {"without_the_guest": {"neighbours_ang": "8 Al at 2.580, 6 Rh at 2.978", "bader_charge_e": -2.14}, "neighbours_ang": "4 Al at 2.467, 4 Al at 2.483, 2 Rh at 2.986, 4 Rh at 3.016"}}], "relaxation_volume_at_the_reference_from_the_cell's_pressure_r2SCAN_ang3": -4.3, "clean_fault_r2SCAN": {"energy_mJ_per_m2": 744, "expansion_along_the_normal_ang": 0.2, "volume_for_each_site_ang3": 13.33}, "perfect_crystal_r2SCAN": {"space_group": "Pm-3m (221)", "unstrained_cell_to_which_the_indices_refer": {"a_ang": 2.979, "b_ang": 2.979, "c_ang": 2.979, "alpha": 90.0, "beta": 90.0, "gamma": 90.0}, "bulk_modulus_at_fixed_shape_and_sites_GPa": 213}, "structures_r2SCAN": {"about": "The atoms are those nearest the guest, in Å from it, with z along the fault's normal.", "cell_ang": [[0.0, 8.425, 0.0], [-8.936, 0.0, 0.0], [-1.489, 0.828, 23.366]], "at_a_height_of_1.15_ang": ["Al -1.445 -0.062 1.955", "Al 1.448 -0.062 1.956", "Al -1.487 -2.091 -0.086", "Al 1.491 -2.093 -0.085", "Al -1.517 2.093 -0.051", "Al 1.520 2.094 -0.052", "Al -0.002 1.075 -2.393", "Rh 0.002 2.032 2.068", "Rh 2.970 0.004 -0.003", "Rh 1.505 -0.979 -2.370", "Rh -1.505 -0.979 -2.371", "Rh -2.975 0.004 0.000", "Rh 0.002 -2.161 2.078", "Al -0.002 -3.077 -2.289", "Al 2.986 1.111 -2.292", "Al -2.990 1.110 -2.291", "Rh 0.002 -0.081 4.155", "Rh -2.973 2.029 2.098", "Rh 2.977 2.030 2.097", "Rh -0.001 -4.199 0.000", "Rh -1.466 3.170 -2.362", "Rh 1.466 3.171 -2.362", "Rh -2.969 -2.165 2.091", "Rh 2.973 -2.165 2.091", "Al -0.001 -0.949 -4.413"], "at_the_reference": ["Al -1.425 0.000 2.013", "Al -1.424 0.000 -2.014", "Al 1.424 0.000 2.014", "Al 1.425 0.000 -2.013", "Al -1.426 2.032 0.000", "Al -1.426 -2.033 0.000", "Al 1.426 2.033 0.000", "Al 1.426 -2.032 0.000", "Rh 2.986 0.000 0.000", "Rh -2.986 0.000 0.000", "Rh 0.001 2.136 -2.129", "Rh 0.001 -2.136 -2.128", "Rh -0.001 2.136 2.128", "Rh -0.001 -2.136 2.129", "Rh 0.001 0.000 -4.183", "Rh -0.001 0.000 4.183", "Rh -2.970 2.103 -2.095", "Rh 2.970 -2.103 2.095", "Rh -2.971 -2.103 2.095", "Rh 2.971 2.103 -2.095", "Rh 2.970 2.104 2.096", "Rh -2.970 -2.104 -2.096", "Rh -2.971 2.104 2.095", "Rh 2.971 -2.104 -2.095", "Rh 0.000 -4.213 0.000"]}, "notes_on_the_results": {"doubts": ["The two farthest sites differ by 0.048 eV, or 11% of the largest energy near the fault, so the reference is that uncertain."]}, "run_times": ["r²SCAN relaxation of the perfect crystal, in the DFT code (2 atoms): 13 s on 8 vCPUs (AMD EPYC).", "a search of a boundary's structures on the learned potential PET-MAD (22 atoms): 45 s on 16 vCPUs (AMD EPYC).", "r²SCAN relaxation of a fault, with single points of it and of the perfect crystal, in the DFT code (22 atoms): 514 s on 16 vCPUs (AMD EPYC).", "a search of a guest's sites and forms on the learned potential PET-MAD (132 atoms): 34 s on 16 vCPUs (AMD EPYC).", "r²SCAN runs of the wide cell without a guest, in the DFT code, 2 runs (132 atoms): 329 to 383 s each on 16 vCPUs (AMD EPYC, Intel Xeon 6975P-C).", "r²SCAN relaxation and single point of a guest at one site, in the DFT code, 5 runs (131 atoms): 901 to 2,472 s each on 16 vCPUs (AMD EPYC, AMD EPYC 9755, Intel Xeon).", "PBEsol search for the perfect crystal's volume, in the DFT code (2 atoms): 5 s on 8 vCPUs (AMD EPYC).", "PBEsol single points on r²SCAN's structures, in the DFT code, 3 runs (131 atoms): 425 to 940 s each on 16 vCPUs (AMD EPYC 9755, Intel Xeon 6975P-C).", "RPBE search for the perfect crystal's volume, in the DFT code (2 atoms): 7 s on 8 vCPUs (AMD EPYC).", "RPBE single points on r²SCAN's structures, in the DFT code, 3 runs (131 atoms): 638 to 1,120 s each on 16 vCPUs (AMD EPYC 9755)."]}